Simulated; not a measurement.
{"film": "amorphous In–Ga–Zn oxide (In:Ga:Zn = 1:3:6)", "defect": "two H in an oxygen vacancy", "series": "Pairs of H in oxygen vacancies in amorphous In–Ga–Zn oxide (In:Ga:Zn = 1:3:6), from site to site", "method": "Plane-wave PAW DFT in our DFT code, at the one k-point (¼, ¼, ¼) and at the film's own fixed lattice. r²SCAN found the structures, with the middle of a smooth cutoff at 330 eV in the searches and then at 540 eV. HSE06, DD-PBE0 and HISS are single points at those structures, at 510 eV. DD-PBE0 has 1/ε∞ = 0.288 of exact exchange, by the film's calculated ε∞, and HISS is a double range-separated hybrid. An even number of electrons was relaxed without spin, and then tested for a lower magnetic state in r²SCAN, but in the hybrids only at saddles with a narrow gap. \"HSE06, relaxed\" is no single point, but has each structure converged again in HSE06. At each charge DFT relaxed starting structures about the site, and for a full shell that stayed there a learned potential proposed more. The lowest form at the site was taken, which needn't be the lowest in the cell. Where hops were searched, it then settled, step by step, into any lower minimum that it reaches with its electrons kept, either over less than 0.2 eV or, if that minimum is no hop away, by a way no higher than its lowest hop. Values are for the settled form unless they say otherwise. At charge 0 only forms with both H on metals were searched, and others may lie lower. At +2, which was searched less widely, the pair is H₂, or one H on metal with a hydroxyl near it. A hop moves an O or H by over 1.5 Å to another site, or changes what an H is bonded to. It keeps any trapped electrons at every minimum and saddle on its way, and in r²SCAN has a barrier back of at least 0.15 eV. Its barrier is r²SCAN's highest saddle over the start, with no zero-point energy or correction for images. Where it has several, those within 0.1 eV of that one were tested too, and some lower ones, as where its prefactor is large. Its rate adds the waiting time over any of them that lengthens the wait by a quarter or more in some method. An untested one may still be the slowest. A rate is along that one way, and counts no time in any minimum but the start. A hop's end may fall further. A single hop may be undone, so these aren't the activation energies of diffusion. Climbing-image nudged elastic bands (NEBs) ran towards the likeliest neighbouring minima. A saddle was sought at each hump, and any that converged was relaxed down both sides, until saddles, or NEBs with no hump, joined the two ends, or a few rounds had run. The lowest hops found are given, with each sort of end in turn. Rates are from harmonic transition-state theory with quantum modes and no thermal expansion, times Skodje and Truhlar's tunnelling factor for a parabolic barrier. A prefactor is one saddle's rate divided by exp(−barrier/kT), so it includes the zero-point energy, which the barrier leaves out. Every method's rate has r²SCAN's prefactor, in which any other mode within 15 cm⁻¹ of zero counts as 15. The modes are the whole cell's, at the lower cutoff. Structures and charges are r²SCAN's. In, Ga and Zn count as bonded to O within 2.65, 2.35 and 2.5 Å, and to H within 2.45, 2.2 and 2.25. A bond to O is broken or made if it passes that by 0.15 Å on both sides. Coordinates are in Å from the O, the vacant site, the H or the middle of two H.", "film's_making": "The film is modelled by 8 cubic, periodic and stoichiometric cells of 154 atoms, with no surface and no hydrogen of their own. A learned potential cooled each from a melt, at 10 K/ps from 1,900 to 700 K, at no pressure. r²SCAN relaxed the cells to zero pressure, though a cube keeps a shear stress of about 1 GPa, and aged them: it put a vacancy (neutral, and +2) or a proton at each O, or a hydride beside each metal atom, relaxed, undid that and relaxed again, and kept any form that was over 0.04 eV lower with no O–O or metal–metal bond. A wider search can still find lower ones. A sputtered or ALD film isn't made so, and its structure may differ.", "known_errors": "At 34 sites r²SCAN's search was repeated with twice the effort and another seed. Of their 50 lowest barriers, 37 stayed within 0.05 eV. The rest moved by a median of 24%, and three several-fold, mostly as the defect began in another form. At the full cutoff and with opposite finite differences, 12 hops' r²SCAN prefactors moved by 0.08 of a decade (root mean square; 20%), but the harmonic approximation itself wasn't tested. Converged again in cells eight times as large, in r²SCAN at the lower cutoff, 61 barriers moved by 0.10 eV (root mean square; 12% of their mean), and most where the defect rearranges the film widely. Nine more had saddles whose filled level lay over r²SCAN's conduction edge or within 0.3 eV of it, and at least four of those ionised. Even with their electrons kept at the defect, the nine fell by 25% on average (17% in HSE06 at those structures), and two by over 75%. At the same structures, 31 r²SCAN barriers differed in VASP by 0.05 eV (root mean square; 6%). Against the RPA at the same structures, 36 barriers of defects with H were on average 12% lower in r²SCAN, and 7 to 8% in HSE06 and DD-PBE0, while HISS's scattered by 12%. For 24 of bare vacancies, the root mean square difference was 5% in HSE06 and DD-PBE0, 10% in r²SCAN and 14% in HISS.", "lab_check": "We found no measured barrier or rate that is known to be this defect's, so these values are unchecked. Models of films' anneals and transistors' drift that were built on like calculations have missed their tests against measurements.", "cell": {"atoms": "In7 Ga21 Zn42 O84", "side_Å": 12.53, "film's_density_g/cm³": 5.44}, "site": "cell 3, site 120 (GaZn3), an O that was chosen at random, apart from its cell's others", "charges": [{"charge": "0", "start": {"vacant_O_site_in_the_perfect_film": {"its_metals_(and_how_many_O_each_has)": "Ga at 1.84 Å (4 O), Zn at 1.99 Å (5 O), Zn at 2.01 Å (4 O), Zn at 2.07 Å (4 O)", "Bader_charge_e": -1.31, "electron's_potential_energy_over_the_mean_at_O_eV": -0.13}, "hydrogen_is": "two H on metals", "hydrogen": [{"nearest_O_Å": 2.672, "its_metals": "Ga at 1.55 Å (3 O)", "other_H_Å": 2.816, "Bader_charge_e": -0.38}, {"nearest_O_Å": 2.886, "its_metals": "Zn at 1.57 Å (3 O), Zn at 1.72 Å (3 O)", "other_H_Å": 2.816, "Bader_charge_e": -0.39}]}, "search": "91 relaxations at neighbouring places, 34 NEBs and 38 saddles", "hops": [{"hop": "H moves among the metals", "saddles_on_the_way": 2, "H_moves_Å": [1.97, 2.93], "film's_change": {"furthest_move": "O by 1.52 Å", "move_over_0.5_Å": "6 O, 4 Zn and 1 Ga", "bonds_broken": "2 In–O, 1 Ga–O and 4 Zn–O", "bonds_made": "1 In–O, 2 Ga–O and 3 Zn–O"}, "saddle": {"its_unstable_mode_moves_most": "H", "hydrogen": [{"nearest_O_Å": 2.789, "its_metals": "Ga at 1.56 Å (3 O)", "other_H_Å": 2.745, "Bader_charge_e": -0.41}, {"nearest_O_Å": 2.224, "its_metals": "Zn at 1.50 Å (2 O), Zn at 2.18 Å (3 O)", "other_H_Å": 2.745, "Bader_charge_e": -0.35}], "imaginary_wavenumber_cm⁻¹": 55}, "end": {"hydrogen_is": "two H on metals", "hydrogen": [{"nearest_O_Å": 2.754, "its_metals": "Ga at 1.57 Å (3 O)", "other_H_Å": 3.175, "Bader_charge_e": -0.42}, {"nearest_O_Å": 2.514, "its_metals": "Zn at 1.57 Å (3 O), In at 2.23 Å (5 O)", "other_H_Å": 3.175, "Bader_charge_e": -0.42}]}, "end_over_the_start_eV": {"r²SCAN": 0.51, "HSE06": 0.54, "DD-PBE0": 0.59, "HISS": 0.69, "HSE06, relaxed": 0.54}, "barrier_eV": {"r²SCAN": 0.7, "HSE06": 0.75, "DD-PBE0": 0.79, "HISS": 0.85, "HSE06, relaxed": 0.75}, "barrier's_range_across_methods": {"eV": 0.15, "percent_of_their_mean": 20}, "zero-point_change_eV": -0.06, "other_saddles_that_slow_it": [{"over_r²SCAN's_highest_eV": {"r²SCAN": -0.05, "HSE06": -0.05, "DD-PBE0": -0.06, "HISS": -0.02}, "imaginary_wavenumber_cm⁻¹": 92, "zero-point_change_eV": -0.05, "prefactor_THz": {"100 °C": 28.0, "250 °C": 23.0, "400 °C": 21.0}}], "rates": {"100 °C": {"prefactor_THz": 22.0, "log10_of_the_rate_per_second": {"r²SCAN": 3.8, "HSE06": 3.1, "DD-PBE0": 2.6, "HISS": 1.7, "HSE06, relaxed": 3.1}, "range_in_decades": 2.1, "H's_rate_over_D's": 1.1}, "250 °C": {"prefactor_THz": 17.0, "log10_of_the_rate_per_second": {"r²SCAN": 6.4, "HSE06": 5.9, "DD-PBE0": 5.5, "HISS": 4.9, "HSE06, relaxed": 5.9}, "range_in_decades": 1.5, "H's_rate_over_D's": 1.0}, "400 °C": {"prefactor_THz": 16.0, "log10_of_the_rate_per_second": {"r²SCAN": 7.8, "HSE06": 7.4, "DD-PBE0": 7.2, "HISS": 6.6, "HSE06, relaxed": 7.4}, "range_in_decades": 1.2, "H's_rate_over_D's": 1.0}}, "notes": ["Its rates, and H's over D's (in r²SCAN), count the other saddle given too, while the barrier and the prefactor beside them are those of r²SCAN's highest alone. A height over it is from single points at both saddles, as the search left them, with spin tested only at a narrow gap. Relaxed HSE06 takes HSE06's."]}, {"hop": "from two H on metals to one H on metal and a hydroxyl", "saddles_on_the_way": 2, "H_moves_Å": [2.3, 0.6], "film's_change": {"furthest_move": "O by 1.15 Å", "move_over_0.5_Å": "2 O, 2 Zn and 1 Ga", "bonds_broken": "1 Ga–O and 2 Zn–O", "bonds_made": "1 Ga–O and 1 Zn–O"}, "saddle": {"its_unstable_mode_moves_most": "H", "hydrogen": [{"nearest_O_Å": 1.472, "its_metals": "Ga at 1.72 Å (2 O)", "other_H_Å": 2.621, "Bader_charge_e": 0.01}, {"nearest_O_Å": 2.565, "its_metals": "Zn at 1.74 Å (4 O), Ga at 1.78 Å (2 O)", "other_H_Å": 2.621, "Bader_charge_e": -0.49}], "atoms_within_3.5_Å_of_the_moving_H_xyz": "H 0.00 0.00 0.00; O -0.10 -1.12 -0.95; Ga -0.43 1.26 1.09; In -0.33 0.29 -2.43; H -2.07 0.68 1.46; Zn -1.28 -2.43 -0.22; O 0.41 2.14 -1.89; O 0.70 1.16 2.71; Zn 1.81 2.33 -0.69; Zn 0.97 -2.33 1.68; O -0.96 -2.46 1.69; O -2.39 0.61 -2.01; O 2.93 1.47 0.73; O -1.21 3.03 0.92; Zn -3.34 -0.31 -0.75; Zn 3.47 -0.37 0.02", "imaginary_wavenumber_cm⁻¹": 901}, "end": {"hydrogen_is": "one H on metal and a hydroxyl", "hydrogen": [{"nearest_O_Å": 0.968, "next_O_Å": 2.7, "between_those_O_Å": 3.27, "nearest_O's_metals": "Zn at 2.01 Å (4 O), In at 2.15 Å (5 O)", "other_H_Å": 3.732, "Bader_charge_e": 0.56}, {"nearest_O_Å": 2.64, "its_metals": "Zn at 1.79 Å (3 O), Zn at 1.79 Å (4 O), Ga at 2.12 Å (2 O)", "other_H_Å": 3.732, "Bader_charge_e": -0.48}], "trapped_electrons": {"of_the_highest_filled_level": "Ga with 2 O has 32% (and gains 1.11 e)"}}, "end_over_the_start_eV": {"r²SCAN": 0.06, "HSE06": -0.01, "DD-PBE0": 0.04, "HISS": 0.19, "HSE06, relaxed": -0.01}, "barrier_eV": {"r²SCAN": 0.9, "HSE06": 0.95, "DD-PBE0": 1.02, "HISS": 1.23, "HSE06, relaxed": 0.96}, "barrier's_range_across_methods": {"eV": 0.32, "percent_of_their_mean": 32}, "zero-point_change_eV": -0.14, "rates": {"100 °C": {"prefactor_THz": 1200.0, "log10_of_the_rate_per_second": {"r²SCAN": 2.9, "HSE06": 2.2, "DD-PBE0": 1.3, "HISS": -1.5, "HSE06, relaxed": 2.2}, "range_in_decades": 4.4, "H's_rate_over_D's": 3.1}, "250 °C": {"prefactor_THz": 380.0, "log10_of_the_rate_per_second": {"r²SCAN": 5.9, "HSE06": 5.4, "DD-PBE0": 4.8, "HISS": 2.8, "HSE06, relaxed": 5.4}, "range_in_decades": 3.1, "H's_rate_over_D's": 2.2}, "400 °C": {"prefactor_THz": 230.0, "log10_of_the_rate_per_second": {"r²SCAN": 7.6, "HSE06": 7.2, "DD-PBE0": 6.7, "HISS": 5.2, "HSE06, relaxed": 7.2}, "range_in_decades": 2.4, "H's_rate_over_D's": 1.9}}}, {"hop": "from two H on metals to H₂", "saddles_on_the_way": 2, "H_moves_Å": [3.07, 3.11], "film's_change": {"furthest_move": "O by 1.53 Å", "move_over_0.5_Å": "9 O, 5 Zn and 1 Ga", "bonds_broken": "2 In–O, 1 Ga–O and 5 Zn–O", "bonds_made": "2 Ga–O and 4 Zn–O"}, "saddle": {"its_unstable_mode_moves_most": "H", "hydrogen": [{"nearest_O_Å": 2.626, "its_metals": "Zn at 1.85 Å (3 O), Ga at 2.03 Å (3 O), Zn at 2.07 Å (3 O)", "other_H_Å": 0.998, "Bader_charge_e": -0.03}, {"nearest_O_Å": 2.354, "other_H_Å": 0.998, "Bader_charge_e": -0.23}], "imaginary_wavenumber_cm⁻¹": 640}, "end": {"hydrogen_is": "H₂", "hydrogen": [{"nearest_O_Å": 2.388, "other_H_Å": 0.745, "Bader_charge_e": -0.01}, {"nearest_O_Å": 2.613, "other_H_Å": 0.745, "Bader_charge_e": -0.01}], "trapped_electrons": {"of_the_highest_filled_level": "Ga with 3 O has 11% (and gains 0.60 e), Zn with 3 O has 10% (and gains 0.37 e), Zn with 3 O has 10% (and gains 0.32 e)"}}, "end_over_the_start_eV": {"r²SCAN": 0.66, "HSE06": 0.71, "DD-PBE0": 0.79, "HISS": 0.99, "HSE06, relaxed": 0.7}, "barrier's_range_across_methods": {"eV": 0.46, "percent_of_their_mean": 20}, "zero-point_change_eV": -0.13, "rates": {"100 °C": {"prefactor_THz": 1800.0, "log10_of_the_rate_per_second": {"r²SCAN": -13.2, "HSE06": -14.6, "DD-PBE0": -16.0, "HISS": -19.4, "HSE06, relaxed": -14.6}, "range_in_decades": 6.2, "H's_rate_over_D's": 2.2}, "250 °C": {"prefactor_THz": 790.0, "log10_of_the_rate_per_second": {"r²SCAN": -5.4, "HSE06": -6.4, "DD-PBE0": -7.4, "HISS": -9.8, "HSE06, relaxed": -6.4}, "range_in_decades": 4.4, "H's_rate_over_D's": 1.8}, "400 °C": {"prefactor_THz": 540.0, "log10_of_the_rate_per_second": {"r²SCAN": -1.1, "HSE06": -1.8, "DD-PBE0": -2.6, "HISS": -4.5, "HSE06, relaxed": -1.8}, "range_in_decades": 3.4, "H's_rate_over_D's": 1.6}}}]}], "note_on_the_runs": "A run of rough relaxations has up to four, with the time of all and the steps of the longest.", "run_times": ["rough r²SCAN relaxations of a search, in our DFT code, 24 runs (155 atoms): 298 to 692 s each on 8 vCPUs (AMD EPYC, Intel Xeon).", "rough r²SCAN bands, with their saddles and descents, in our DFT code, 34 runs (155 atoms): 110 to 2,906 s each on 8 vCPUs (AMD EPYC, Intel Xeon).", "r²SCAN saddle search and single point, in our DFT code, 3 runs (155 atoms): 182 to 244 s each on 8 vCPUs (AMD EPYC).", "single points in HSE06, DD-PBE0, HISS, with the search for lower states, in our DFT code, 6 runs (155 atoms): 35 to 76 s each on one H200.", "HSE06 saddle search and single point, in our DFT code, 3 runs (155 atoms): 22 to 25 s each on one H200.", "r²SCAN relaxation and single point, in our DFT code, 3 runs (155 atoms): 122 to 146 s each on 8 vCPUs (AMD EPYC).", "HSE06 relaxation and single point, in our DFT code, 3 runs (155 atoms): 20 to 23 s each on one H200.", "the whole cell's rough r²SCAN force constants, by finite differences, in our DFT code, 4 runs (155 atoms): 137 to 174 s each on one H200.", "the whole cell's rough r²SCAN force constants, by finite differences, in our DFT code (155 atoms): 170 s on one H100.", "single points in r²SCAN, HSE06, DD-PBE0, HISS, with the search for lower states, in our DFT code, 2 runs (155 atoms): 39 to 65 s each on one H100."]}